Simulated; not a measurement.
{"series": "Ordered monolayers: R = dodecyl; bare rutile GeO₂(110); 3.74 molecules per nm²", "what_changes": "the head", "about": "These values are gathered from the members' own records, and the series may have further members that aren't given here. A pair of members is compared in the methods that have both. The methods disagree on it if two put it in opposite orders, each by more than any stated margin, and it's otherwise too close to tell if one is within that margin. Signs are counted likewise. A percentage is null where the mean size is within the margin. Agreement between methods doesn't show that they're right.", "quantities": [{"quantity": "the energy of the equation, per molecule, in eV", "methods_and_checks": ["Plane-wave PAW DFT in VASP 6.6.1, at 0 K with no vibrations. rev-vdW-DF2 relaxed the structures, and r²SCAN+rVV10, optB88-vdW and BEEF-vdW are single points on those. These calculations missed our marks against measured monolayers, as their changes of work function are off by 69 to 87%, mostly too negative, and their energies are unchecked. A second, harder search of 55 random layers found a packing over 0.1 eV lower for 3 of them, by up to 0.3 eV (16%). It moved their changes of work function, which depend strongly on the packing, by about 0.14 eV (12%) on average, and by up to 1.6 eV."], "members": [{"member": "R–COOH → RCOO* + H*", "rev-vdW-DF2": -2.87, "r²SCAN+rVV10": -3.17, "optB88-vdW": -3.38, "BEEF-vdW": -2.31}, {"member": "R–NH₂ → RNH₂*", "rev-vdW-DF2": -2.43, "r²SCAN+rVV10": -2.62, "optB88-vdW": -2.88, "BEEF-vdW": -1.89}, {"member": "R–OH → RO* + H*", "note": "Protons moved as it relaxed. In each cell the molecules have given 1 to the face, where by the equation they give 2. The values are of the relaxed structure.", "rev-vdW-DF2": -2.38, "r²SCAN+rVV10": -2.59, "optB88-vdW": -2.84, "BEEF-vdW": -1.88}, {"member": "R–PO(OH)₂ → RPO₃H* + H*", "rev-vdW-DF2": -3.48, "r²SCAN+rVV10": -3.88, "optB88-vdW": -4.02, "BEEF-vdW": -2.53}, {"member": "R–SO₃H → RSO₃* + H*", "rev-vdW-DF2": -2.88, "r²SCAN+rVV10": -3.28, "optB88-vdW": -3.44, "BEEF-vdW": -2.17}], "agreement": {"margin": 0.1, "all methods": {"on_each_member's_sign": {"agree": 5, "disagree": 0}, "on_each_pair's_order": {"agree": 8, "disagree": 1, "too_close_to_tell": 1}}, "r²SCAN+rVV10 against rev-vdW-DF2": {"on_each_member's_sign": {"agree": 5, "disagree": 0}, "on_each_pair's_order": {"agree": 8, "disagree": 0, "too_close_to_tell": 2}, "mean_difference": -0.3, "mean_absolute_difference_as_percent_of_the_mean_size": 10.7, "mean_absolute_difference_in_changes_between_members_as_percent_of_their_mean_size": 23.0}, "optB88-vdW against rev-vdW-DF2": {"on_each_member's_sign": {"agree": 5, "disagree": 0}, "on_each_pair's_order": {"agree": 8, "disagree": 0, "too_close_to_tell": 2}, "mean_difference": -0.504, "mean_absolute_difference_as_percent_of_the_mean_size": 17.9, "mean_absolute_difference_in_changes_between_members_as_percent_of_their_mean_size": 11.3}, "BEEF-vdW against rev-vdW-DF2": {"on_each_member's_sign": {"agree": 5, "disagree": 0}, "on_each_pair's_order": {"agree": 8, "disagree": 0, "too_close_to_tell": 2}, "mean_difference": 0.652, "mean_absolute_difference_as_percent_of_the_mean_size": 23.2, "mean_absolute_difference_in_changes_between_members_as_percent_of_their_mean_size": 40.4}}}, {"quantity": "the change of work function, in eV", "methods_and_checks": ["Plane-wave PAW DFT in VASP 6.6.1, at 0 K with no vibrations. rev-vdW-DF2 relaxed the structures, and r²SCAN+rVV10, optB88-vdW and BEEF-vdW are single points on those. These calculations missed our marks against measured monolayers, as their changes of work function are off by 69 to 87%, mostly too negative, and their energies are unchecked. A second, harder search of 55 random layers found a packing over 0.1 eV lower for 3 of them, by up to 0.3 eV (16%). It moved their changes of work function, which depend strongly on the packing, by about 0.14 eV (12%) on average, and by up to 1.6 eV."], "members": [{"member": "R–COOH → RCOO* + H*", "rev-vdW-DF2": -2.5, "r²SCAN+rVV10": -2.57, "optB88-vdW": -2.49, "BEEF-vdW": -2.43}, {"member": "R–NH₂ → RNH₂*", "rev-vdW-DF2": -3.23, "r²SCAN+rVV10": -3.31, "optB88-vdW": -3.24, "BEEF-vdW": -3.23}, {"member": "R–OH → RO* + H*", "note": "Protons moved as it relaxed. In each cell the molecules have given 1 to the face, where by the equation they give 2. The values are of the relaxed structure.", "rev-vdW-DF2": -2.29, "r²SCAN+rVV10": -2.34, "optB88-vdW": -2.29, "BEEF-vdW": -2.25}, {"member": "R–PO(OH)₂ → RPO₃H* + H*", "rev-vdW-DF2": -2.05, "r²SCAN+rVV10": -2.1, "optB88-vdW": -2.05, "BEEF-vdW": -2.01}, {"member": "R–SO₃H → RSO₃* + H*", "rev-vdW-DF2": -1.98, "r²SCAN+rVV10": -2.01, "optB88-vdW": -1.97, "BEEF-vdW": -1.9}], "agreement": {"margin": 0.3, "all methods": {"on_each_member's_sign": {"agree": 5, "disagree": 0}, "on_each_pair's_order": {"agree": 7, "disagree": 0, "too_close_to_tell": 3}}, "r²SCAN+rVV10 against rev-vdW-DF2": {"on_each_member's_sign": {"agree": 5, "disagree": 0}, "on_each_pair's_order": {"agree": 7, "disagree": 0, "too_close_to_tell": 3}, "mean_difference": -0.056, "mean_absolute_difference_as_percent_of_the_mean_size": 2.3, "mean_absolute_difference_in_changes_between_members_as_percent_of_their_mean_size": 4.1}, "optB88-vdW against rev-vdW-DF2": {"on_each_member's_sign": {"agree": 5, "disagree": 0}, "on_each_pair's_order": {"agree": 7, "disagree": 0, "too_close_to_tell": 3}, "mean_difference": 0.002, "mean_absolute_difference_as_percent_of_the_mean_size": 0.2, "mean_absolute_difference_in_changes_between_members_as_percent_of_their_mean_size": 1.7}, "BEEF-vdW against rev-vdW-DF2": {"on_each_member's_sign": {"agree": 5, "disagree": 0}, "on_each_pair's_order": {"agree": 7, "disagree": 0, "too_close_to_tell": 3}, "mean_difference": 0.046, "mean_absolute_difference_as_percent_of_the_mean_size": 1.9, "mean_absolute_difference_in_changes_between_members_as_percent_of_their_mean_size": 6.4}}}]}